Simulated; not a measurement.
{"formula": "Ca2GdBiO6", "space_group": "R3", "property": "band gap", "method": {"name": "HSE06, without phonons or spin–orbit coupling, but for the values that name the coupling", "program": "dft", "known_error": "In our tests on 150 semiconductors to which it gave 1 to 4 eV, HSE06 missed the measured gap by 0.3 eV on average, and was up to about 1 eV too narrow in ionic ones."}, "notes": ["The least direct gap is taken within one spin.", "That is with the moments along c, and is only an estimate, since a magnet's band edges may be other states in the two methods.", "Coordinates of k are in the reciprocal axes of the conventional cell.", "The remaining notes are on the crystal's structure and ground state.", "r²SCAN can choose the wrong magnetic order, or give one to a crystal that really has none."], "caution": "The crystal's structure or ground state is in some doubt; see the notes after the results.", "values": {"band_gap_eV": 3.59, "gap_type": "indirect", "valence_top_at": "zone-boundary point k = (0.5, 0, 0.5)", "conduction_bottom_at": "Γ", "least_direct_gap_eV": 3.77, "least_direct_gap_at": "Γ", "band_gap_with_spin_orbit_eV": 3.6}, "structure": {"cell": {"a": 5.796, "c": 14.974}, "sites": [["Ca", "3a", 0, 0, 0], ["Ca", "3a", 0, 0, 0.4971], ["Gd", "3a", 0, 0, 0.2203], ["Bi", "3a", 0, 0, 0.713], ["O", "9b", 0.0554, 0.3399, 0.7817], ["O", "9b", 0.0657, 0.6933, 0.2872]], "relaxed_in": "r²SCAN", "starting_structure": "a guess, made by putting other elements into another crystal's structure, and relaxing or resizing it with learned potentials"}, "ground_state": {"method": "r²SCAN", "program": "dft", "energy_above_hull_meV_per_atom": 6, "band_gap_eV": 2.48, "band_gap_with_spin_orbit_eV": 2.49, "magnetic_order": "ferromagnetic", "kind_of_order_is_decided_in_this_method": false}, "notes_on_the_results": {"notes": ["Both edges belong to the majority spin.", "The gap with spin–orbit coupling is HSE06's, plus the 0.01 eV that the coupling adds to the gap in r²SCAN on this structure.", "The remaining notes are on the crystal's structure and ground state.", "The magnetic order is undecided, since the lowest states are too close to rank with confidence.", "The gap depends on the order: in r²SCAN and on the same k-points, another state, with opposed spins and no net moment, has a gap that is 0.10 eV wider."]}, "run_times": {"this_property": ["HSE06 single point with band energies (10 atoms, 4×4×4 k-mesh, bands at 1 k-point, spin-polarised): 19 s on 16 vCPUs (AMD EPYC)."]}}